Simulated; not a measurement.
{"series": "Local modes of C_O–C_O(-2) across hosts", "what_changes": "the host", "about": "These values are gathered from the members' own records, and the series may have further members that aren't given here. A pair of members is compared in the methods that have both. The methods disagree on it if two put it in opposite orders, each by more than any stated margin, and it's otherwise too close to tell if one is within that margin. Signs are counted likewise. A percentage is null where the mean size is within the margin. Agreement between methods doesn't show that they're right.", "quantities": [{"quantity": "the harmonic wavenumber of the highest local vibrational mode of the defect's light atoms and their neighbours, in cm⁻¹", "methods_and_checks": ["Plane-wave PAW DFT in VASP, by finite displacements, in cells of 64 to 224 sites. Each method relaxes the defect itself, on one fixed lattice. A mode counts as local only outside the host's phonon bands, so a defect with none may still vibrate faster than one whose mode lies in a gap between them. Another method's value is for the mode that is highest in r²SCAN, though it may not be that method's own highest. It's r²SCAN's value times their ratio, which may be from a smaller cell or fewer k-points. A small v is a vacancy. For modes of heavier atoms, r²SCAN passed a check against 45 measured lines in semiconductors, with none in an oxide. It found no mode for one. Its harmonic values of the rest were 2.0% off on average and 9% at worst, and its changes between defects in one host were 8% off, with the right sign in 269 of the 270 that were over 3%. HSE06 was about 2% off, and PBEsol and RPBE 3 to 4% too low."], "members": [{"member": "Hf₀.₅Zr₀.₅O₂ in hafnia's polar orthorhombic form, with Hf and Zr in alternate (001) planes", "note": "In r²SCAN it lies 28% above the host's phonon bands. The light atom with the largest share is C (52%), which is nearest to C at 1.51 Å and Zr at 2.15 Å.", "r²SCAN": 1001.0, "HSE06": 1026.0, "PBEsol": 1029.0, "RPBE": 1009.0}, {"member": "monoclinic HfO₂", "note": "In r²SCAN it lies 18% above the host's phonon bands. The light atom with the largest share is C (59%), which is nearest to C at 1.55 Å and Hf at 2.11 Å.", "r²SCAN": 965.0, "HSE06": 999.0, "PBEsol": 984.0, "RPBE": 966.0}, {"member": "monoclinic ZrO₂", "note": "In r²SCAN it lies 23% above the host's phonon bands. The light atom with the largest share is C (54%), which is nearest to C at 1.52 Å and Zr at 2.14 Å.", "r²SCAN": 988.0, "HSE06": 1018.0, "PBEsol": 1009.0, "RPBE": 989.0}, {"member": "polar orthorhombic HfO₂", "note": "In r²SCAN it lies 26% above the host's phonon bands. The light atom with the largest share is C (55%), which is nearest to C at 1.53 Å and Hf at 2.13 Å.", "r²SCAN": 987.0, "HSE06": 1014.0, "PBEsol": 1014.0, "RPBE": 998.0}, {"member": "α-Al₂O₃", "note": "In r²SCAN it lies 15% above the host's phonon bands. The light atom with the largest share is C (57%), which is nearest to Al at 1.88 Å and C at 1.91 Å.", "r²SCAN": 1005.0, "HSE06": 1004.0, "PBEsol": 991.0, "RPBE": 1003.0}, {"member": "β-Ga₂O₃", "note": "In r²SCAN it lies 11% above the host's phonon bands. The light atom with the largest share is C (49%), which is nearest to C at 1.58 Å and Ga at 1.91 Å.", "r²SCAN": 902.0, "HSE06": 940.0, "PBEsol": 928.0, "RPBE": 923.0}], "agreement": {"margin": 10.0, "all methods": {"on_each_member's_sign": {"agree": 6, "disagree": 0}, "on_each_pair's_order": {"agree": 9, "disagree": 2, "too_close_to_tell": 4}}, "HSE06 against r²SCAN": {"on_each_member's_sign": {"agree": 6, "disagree": 0}, "on_each_pair's_order": {"agree": 9, "disagree": 1, "too_close_to_tell": 5}, "mean_difference": 25.5, "mean_absolute_difference_as_percent_of_the_mean_size": 2.7, "mean_absolute_difference_in_changes_between_members_as_percent_of_their_mean_size": 36.1}, "PBEsol against r²SCAN": {"on_each_member's_sign": {"agree": 6, "disagree": 0}, "on_each_pair's_order": {"agree": 10, "disagree": 2, "too_close_to_tell": 3}, "mean_difference": 17.8, "mean_absolute_difference_as_percent_of_the_mean_size": 2.3, "mean_absolute_difference_in_changes_between_members_as_percent_of_their_mean_size": 38.3}, "RPBE against r²SCAN": {"on_each_member's_sign": {"agree": 6, "disagree": 0}, "on_each_pair's_order": {"agree": 12, "disagree": 0, "too_close_to_tell": 3}, "mean_difference": 6.67, "mean_absolute_difference_as_percent_of_the_mean_size": 0.8, "mean_absolute_difference_in_changes_between_members_as_percent_of_their_mean_size": 24.4}}}]}